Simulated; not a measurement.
{"series": "Pairs of Be on a site of Ga with a defect on a site of Ga in wurtzite GaN, at the charge +1", "what_changes": "the partner", "about": "These values are gathered from the members' own records, and the series may have further members that aren't given here. A pair of members is compared in the methods that have both. The methods disagree on it if two put it in opposite orders, each by more than any stated margin, and it's otherwise too close to tell if one is within that margin. Signs are counted likewise. A percentage is null where the mean size is within the margin. Agreement between methods doesn't show that they're right.", "quantities": [{"quantity": "the relaxation volume with the Fermi level tied to the conduction band's edge, in Å³", "methods_and_checks": ["Plane-wave PAW DFT, from supercells' stresses, with each method on its own lattice. Against measurements, and as a share of their mean size, HSE06 missed the volumes of 12 dopants in Si, Ge, GaAs and diamond by 20% on average, the pressure shifts of 16 levels in Si, Ge, GaAs and InP by 19%, and the traceless dipoles of 6 defects in Si and diamond by 26%, with every clear sign right. Most of those levels' shifts are largely the band's own. No other host was checked, and so no oxide or nitride."], "members": [{"member": "Fe on a site of Ga", "HSE06": 1.0, "DD-r²SCAN": 2.4, "r²SCAN": -0.4}, {"member": "Mn on a site of Ga", "HSE06": -1.0, "DD-r²SCAN": -0.9, "r²SCAN": -1.4}], "agreement": {"margin": 0.7, "all methods": {"on_each_member's_sign": {"agree": 1, "disagree": 0, "too_close_to_tell": 1}, "on_each_pair's_order": {"agree": 1, "disagree": 0}}, "DD-r²SCAN against HSE06": {"on_each_member's_sign": {"agree": 2, "disagree": 0}, "on_each_pair's_order": {"agree": 1, "disagree": 0}, "mean_difference": 0.75, "mean_absolute_difference_as_percent_of_the_mean_size": 75.0, "mean_absolute_difference_in_changes_between_members_as_percent_of_their_mean_size": 65.0}, "r²SCAN against HSE06": {"on_each_member's_sign": {"agree": 1, "disagree": 0, "too_close_to_tell": 1}, "on_each_pair's_order": {"agree": 1, "disagree": 0}, "mean_difference": -0.9, "mean_absolute_difference_as_percent_of_the_mean_size": 90.0, "mean_absolute_difference_in_changes_between_members_as_percent_of_their_mean_size": 50.0}}}]}